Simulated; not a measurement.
{"series": "O replaced by 2 X (6.9 per nm², or 3 for each (1×1) cell of the unreconstructed face), on bare monoclinic HfO₂(-111)", "what_changes": "the halogen X", "about": "These values are gathered from the members' own records, and the series may have further members that aren't given here. A pair of members is compared in the methods that have both. The methods disagree on it if two put it in opposite orders, each by more than any stated margin, and it's otherwise too close to tell if one is within that margin. Signs are counted likewise. A percentage is null where the mean size is within the margin. Agreement between methods doesn't show that they're right.", "quantities": [{"quantity": "the mean energy of O(surface) + 2 HX(g) → 2 X(surface) + H₂O(g), in eV", "methods_and_checks": ["r²SCAN+rVV10, on the lowest structures that a search on learned potentials and DFT's relaxations found. A mean or a change counts from the starting surface. RPBE, rev-vdW-DF2 and HSE06 are single points on the r²SCAN+rVV10 structures and lattice, and of those only rev-vdW-DF2 has dispersion. The cell keeps the untreated lattice, so a modified layer can be strained. Energies have no zero-point, thermal or spin–orbit terms, and none is a barrier. These values haven't been checked against measurements."], "members": [{"member": "F", "note": "Back bonds broken in the cell, besides those of the atoms that were exchanged: 0. Added atoms that lie beneath a neighbour: 6.", "r²SCAN+rVV10": -1.92, "RPBE": -1.34, "rev-vdW-DF2": -1.64, "HSE06": -1.64}, {"member": "Cl", "note": "Back bonds broken in the cell, besides those of the atoms that were exchanged: 3. Added atoms that lie beneath a neighbour: 5. Atoms other than H, N, O, S and halogens that lie over 1.2 Å from the starting places that they best match: 2 Hf (up to 5.7 Å; 2 lifted by over 1.5 Å, and at most 4.1).", "r²SCAN+rVV10": -0.81, "RPBE": -0.23, "rev-vdW-DF2": -0.67, "HSE06": -0.59}, {"member": "Br", "note": "Back bonds broken in the cell, besides those of the atoms that were exchanged: 3. Added atoms that lie beneath a neighbour: 5. Atoms other than H, N, O, S and halogens that lie over 1.2 Å from the starting places that they best match: 2 Hf (up to 6.1 Å; 2 lifted by over 1.5 Å, and at most 4.3).", "r²SCAN+rVV10": -0.7, "RPBE": -0.03, "rev-vdW-DF2": -0.54, "HSE06": -0.44}], "agreement": {"margin": 0.03, "all methods": {"on_each_member's_sign": {"agree": 2, "disagree": 0, "too_close_to_tell": 1}, "on_each_pair's_order": {"agree": 3, "disagree": 0}}, "RPBE against r²SCAN+rVV10": {"on_each_member's_sign": {"agree": 2, "disagree": 0, "too_close_to_tell": 1}, "on_each_pair's_order": {"agree": 3, "disagree": 0}, "mean_difference": 0.61, "mean_absolute_difference_as_percent_of_the_mean_size": 53.4, "mean_absolute_difference_in_changes_between_members_as_percent_of_their_mean_size": 7.4}, "rev-vdW-DF2 against r²SCAN+rVV10": {"on_each_member's_sign": {"agree": 3, "disagree": 0}, "on_each_pair's_order": {"agree": 3, "disagree": 0}, "mean_difference": 0.193, "mean_absolute_difference_as_percent_of_the_mean_size": 16.9, "mean_absolute_difference_in_changes_between_members_as_percent_of_their_mean_size": 11.5}, "HSE06 against r²SCAN+rVV10": {"on_each_member's_sign": {"agree": 3, "disagree": 0}, "on_each_pair's_order": {"agree": 3, "disagree": 0}, "mean_difference": 0.253, "mean_absolute_difference_as_percent_of_the_mean_size": 22.2, "mean_absolute_difference_in_changes_between_members_as_percent_of_their_mean_size": 4.9}}}, {"quantity": "the rise of the vacuum level over the slab's inside, in eV", "methods_and_checks": ["r²SCAN+rVV10, on the lowest structures that a search on learned potentials and DFT's relaxations found. A mean or a change counts from the starting surface. RPBE, rev-vdW-DF2 and HSE06 are single points on the r²SCAN+rVV10 structures and lattice, and of those only rev-vdW-DF2 has dispersion. The cell keeps the untreated lattice, so a modified layer can be strained. Energies have no zero-point, thermal or spin–orbit terms, and none is a barrier. These values haven't been checked against measurements. A rebuilt layer's shift of levels depends on the structure that its search ended in, which all the methods share. In 76 such layers a second search moved it by a mean 22% (0.24 eV) in r²SCAN+rVV10, and by up to 2 eV, with a change of sign. It moved 78 plain overlayers' shifts by a mean 4%, and seven of those by 0.05 to 0.5 eV."], "members": [{"member": "F", "r²SCAN+rVV10": 2.6, "RPBE": 2.5, "rev-vdW-DF2": 2.43, "HSE06": 2.81}, {"member": "Cl", "r²SCAN+rVV10": 1.46, "RPBE": 1.5, "rev-vdW-DF2": 1.32, "HSE06": 1.55}, {"member": "Br", "r²SCAN+rVV10": 2.05, "RPBE": 2.01, "rev-vdW-DF2": 1.82, "HSE06": 2.15}], "agreement": {"margin": 0.03, "all methods": {"on_each_member's_sign": {"agree": 3, "disagree": 0}, "on_each_pair's_order": {"agree": 3, "disagree": 0}}, "RPBE against r²SCAN+rVV10": {"on_each_member's_sign": {"agree": 3, "disagree": 0}, "on_each_pair's_order": {"agree": 3, "disagree": 0}, "mean_difference": -0.0333, "mean_absolute_difference_as_percent_of_the_mean_size": 2.9, "mean_absolute_difference_in_changes_between_members_as_percent_of_their_mean_size": 12.3}, "rev-vdW-DF2 against r²SCAN+rVV10": {"on_each_member's_sign": {"agree": 3, "disagree": 0}, "on_each_pair's_order": {"agree": 3, "disagree": 0}, "mean_difference": -0.18, "mean_absolute_difference_as_percent_of_the_mean_size": 8.8, "mean_absolute_difference_in_changes_between_members_as_percent_of_their_mean_size": 7.9}, "HSE06 against r²SCAN+rVV10": {"on_each_member's_sign": {"agree": 3, "disagree": 0}, "on_each_pair's_order": {"agree": 3, "disagree": 0}, "mean_difference": 0.133, "mean_absolute_difference_as_percent_of_the_mean_size": 6.5, "mean_absolute_difference_in_changes_between_members_as_percent_of_their_mean_size": 10.5}}}, {"quantity": "the energy to take off HfX₄(g), in eV", "methods_and_checks": ["r²SCAN+rVV10. Each value is one local removal from the lowest structure that a search found, with ligands from within 5 Å. What stays behind was only relaxed, so a value is an upper bound, and can jump by several eV between members with the atom that was within reach and how well its hole heals. All the methods share those structures, so their agreement doesn't make such a jump a trend in etching. None has been checked against a measurement. RPBE, rev-vdW-DF2 and HSE06 are single points on the r²SCAN+rVV10 structures and lattice, and of those only rev-vdW-DF2 has dispersion. The cell keeps the untreated lattice, so a modified layer can be strained. Energies have no zero-point, thermal or spin–orbit terms, and none is a barrier."], "members": [{"member": "F", "note": "Bonds cut: 5 Hf–O and 5 Hf–F. It had 2 of its 4 ligands, but by the net change it left 1 of those behind, and took 3 from other atoms.", "r²SCAN+rVV10": 4.85, "RPBE": 1.85, "rev-vdW-DF2": 3.94, "HSE06": 3.48}, {"member": "Cl", "note": "Bonds cut: 5 Hf–Cl. It had 4 of its 4 ligands, but by the net change it left 1 of those behind, and took 1 from other atoms. With the rest in its lowest known form it would be 0.99 eV in r²SCAN+rVV10.", "r²SCAN+rVV10": 1.15, "RPBE": -0.61, "rev-vdW-DF2": 0.88, "HSE06": 0.26}, {"member": "Br", "note": "Bonds cut: 2 Hf–Br. It had 4 of its 4 ligands already.", "r²SCAN+rVV10": 0.6, "RPBE": -1.3, "rev-vdW-DF2": 0.34, "HSE06": -0.42}], "agreement": {"margin": 0.03, "all methods": {"on_each_member's_sign": {"agree": 1, "disagree": 2}, "on_each_pair's_order": {"agree": 3, "disagree": 0}}, "RPBE against r²SCAN+rVV10": {"on_each_member's_sign": {"agree": 1, "disagree": 2}, "on_each_pair's_order": {"agree": 3, "disagree": 0}, "mean_difference": -2.22, "mean_absolute_difference_as_percent_of_the_mean_size": 100.9, "mean_absolute_difference_in_changes_between_members_as_percent_of_their_mean_size": 29.2}, "rev-vdW-DF2 against r²SCAN+rVV10": {"on_each_member's_sign": {"agree": 3, "disagree": 0}, "on_each_pair's_order": {"agree": 3, "disagree": 0}, "mean_difference": -0.48, "mean_absolute_difference_as_percent_of_the_mean_size": 21.8, "mean_absolute_difference_in_changes_between_members_as_percent_of_their_mean_size": 15.3}, "HSE06 against r²SCAN+rVV10": {"on_each_member's_sign": {"agree": 2, "disagree": 1}, "on_each_pair's_order": {"agree": 3, "disagree": 0}, "mean_difference": -1.09, "mean_absolute_difference_as_percent_of_the_mean_size": 49.7, "mean_absolute_difference_in_changes_between_members_as_percent_of_their_mean_size": 11.3}}}]}